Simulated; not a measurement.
{"series": "B at the Σ5 (210)[001] symmetric tilt boundary of fcc metals", "what_changes": "the host", "about": "These values are gathered from the members' own records, and the series may have further members that aren't given here. A pair of members is compared in the methods that have both. The methods disagree on it if two put it in opposite orders, each by more than any stated margin, and it's otherwise too close to tell if one is within that margin. Signs are counted likewise. A percentage is null where the mean size is within the margin. Agreement between methods doesn't show that they're right.", "quantities": [{"quantity": "segregation energy, in eV: the guest's lowest form at the boundary less its lowest in the bulk, so negative where it's bound", "methods_and_checks": [{"for": ["Ni"], "about": "In our tests on 14 cases in metals, twice the area moved the lowest segregation energy by 0.04 eV on average (6% of the mean size, and at most 0.20 eV), and the change in the work of separation by 0.05 eV on average (5% of the mean size, and at most 0.39 eV). Harder searches on other potentials found a form over 0.05 eV lower, in the bulk or at the boundary, in none of 40 random cases, and on the faces in 1 of 40. This sort missed its lab check, of segregation energies in metals. Differences between guests' enthalpies in one metal were off by 0.43 eV, or 139% of their measured size. The median of three of our higher-energy boundaries stood for a polycrystal. Ours is the lowest site's energy at 0 K, while a measurement is made hot, and averages over many sites."}, {"for": ["Cu", "Rh", "Ir", "Au"], "about": "r²SCAN relaxations, from a learned potential's search, with the other methods as single points on those structures, scaled to their own lattices. They're at 0 K, with one guest in a small periodic cell. In our tests on 14 cases in metals, twice the area moved the lowest segregation energy by 0.04 eV on average (6% of the mean size, and at most 0.20 eV), and the change in the work of separation by 0.05 eV on average (5% of the mean size, and at most 0.39 eV). Harder searches on other potentials found a form over 0.05 eV lower, in the bulk or at the boundary, in none of 40 random cases, and on the faces in 1 of 40. This sort missed its lab check, of segregation energies in metals. Differences between guests' enthalpies in one metal were off by 0.43 eV, or 139% of their measured size. The median of three of our higher-energy boundaries stood for a polycrystal. Ours is the lowest site's energy at 0 K, while a measurement is made hot, and averages over many sites."}], "members": [{"member": "Ni"}, {"member": "Cu", "r²SCAN": -1.61, "PBEsol": -1.69, "RPBE": -1.25}, {"member": "Rh", "r²SCAN": -1.2, "PBEsol": -1.27, "RPBE": -1.04}, {"member": "Ir", "r²SCAN": -1.85, "PBEsol": -1.9, "RPBE": -1.69}, {"member": "Au", "r²SCAN": -0.71, "PBEsol": -0.82, "RPBE": -0.54}]}, {"quantity": "change in the ideal work of separation, in eV for each guest, when the boundary is parted into two free faces, with the guest in its lowest form on or just under either face", "methods_and_checks": [{"for": ["Ni"], "about": "In our tests on 14 cases in metals, twice the area moved the lowest segregation energy by 0.04 eV on average (6% of the mean size, and at most 0.20 eV), and the change in the work of separation by 0.05 eV on average (5% of the mean size, and at most 0.39 eV). Harder searches on other potentials found a form over 0.05 eV lower, in the bulk or at the boundary, in none of 40 random cases, and on the faces in 1 of 40. This sort passed its lab check, of the sign of a guest's effect on cohesion in metals. Most of those measurements are loose, and the size of the change is unchecked."}, {"for": ["Cu", "Rh", "Ir", "Au"], "about": "r²SCAN relaxations, from a learned potential's search, with the other methods as single points on those structures, scaled to their own lattices. They're at 0 K, with one guest in a small periodic cell. In our tests on 14 cases in metals, twice the area moved the lowest segregation energy by 0.04 eV on average (6% of the mean size, and at most 0.20 eV), and the change in the work of separation by 0.05 eV on average (5% of the mean size, and at most 0.39 eV). Harder searches on other potentials found a form over 0.05 eV lower, in the bulk or at the boundary, in none of 40 random cases, and on the faces in 1 of 40. This sort passed its lab check, of the sign of a guest's effect on cohesion in metals. Most of those measurements are loose, and the size of the change is unchecked."}], "members": [{"member": "Ni"}, {"member": "Cu", "r²SCAN": 0.51, "PBEsol": 0.59, "RPBE": 0.53}, {"member": "Rh", "note": "In r²SCAN, on the faces, the cell without the guest is magnetic, which may be an artefact.", "r²SCAN": 0.21, "PBEsol": 0.25, "RPBE": 0.27}, {"member": "Ir", "note": "So its faces are metastable, and the value of a guest that disturbs them is unsure by up to about 0.5 eV.", "r²SCAN": -0.23, "PBEsol": -0.15, "RPBE": -0.09}, {"member": "Au", "r²SCAN": -0.2, "PBEsol": -0.1, "RPBE": -0.12}]}]}